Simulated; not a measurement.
{"formula": "Sc2NbRu3", "space_group": "Cmmm", "property": "plasma frequency and Fermi velocity", "method": {"name": "r²SCAN", "program": "The DFT code and BoltzTraP2 26.3.1", "known_error": "In our tests on 28 metals, its plasma frequencies missed the measured ones by 13% in the median and were mostly too high, most of all in the magnets Fe and FeSn, at 1.7 and 2.6 times the measured."}, "notes": ["BoltzTraP2 interpolated the bands from 478 irreducible k-points. The sums over the Fermi surface are at 300 K, without spin–orbit coupling. The plasma frequency is Drude's, unscreened. All electrons are taken to have one mean free path λ, which isn't calculated. Correlations that make electrons heavier are left out."], "caution": "The crystal's structure or ground state is in some doubt; see the notes after the results.", "values": {"plasma_frequency_eV": 5.04, "rms_fermi_velocity_1e5_m_per_s": 7.31, "resistivity_times_mean_free_path_1e-16_ohm_m2": 14.9, "lowest_plasma_frequency_eV": 4.71, "highest_plasma_frequency_eV": 5.24, "resistivity_times_mean_free_path_along_best_axis_1e-16_ohm_m2": 13.7, "resistivity_times_mean_free_path_along_worst_axis_1e-16_ohm_m2": 17.4}, "structure": {"cell": {"a": 4.496, "b": 13.469, "c": 6.386}, "sites": [["Sc", "2a", 0, 0, 0], ["Sc", "2d", 0, 0, 0.5], ["Sc", "4i", 0, 0.3338, 0], ["Nb", "4j", 0, 0.335, 0.5], ["Ru", "4l", 0, 0.5, 0.258], ["Ru", "8n", 0, 0.17, 0.2616]], "relaxed_in": "r²SCAN", "starting_structure": "a guess, made by putting other elements into another crystal's structure, and relaxing or resizing it with learned potentials"}, "ground_state": {"method": "r²SCAN", "program": "dft", "energy_above_hull_meV_per_atom": 0, "magnetic_order": "none"}, "notes_on_the_results": {"notes": ["The plasma frequency is 5.24 eV along a, 5.15 along b and 4.71 along c, with a root mean square of 5.04. On their own k-mesh, these sums have 0.29 states per eV and atom at the Fermi level.", "The resistivity times λ is 13.7 × 10⁻¹⁶ Ω m² along a, 14.2 along b and 17.4 along c, with a harmonic mean of 14.9.", "The remaining notes are on the crystal's structure and ground state.", "Learned potentials relaxed some other structures of this formula and put them higher, and DFT didn't calculate them, so one may still be lower."]}, "run_times": {"this_property": ["r²SCAN single point with band energies, 5 runs (12 atoms, 216 k-points): from 11 s (bands at 192 k-points) to 24 s (bands at 478 k-points) on 16 vCPUs, summing to 87 s.", "BoltzTraP2, band interpolation and Boltzmann transport, 3 runs (12 atoms, 6 bands): from 8 s (83 irreducible k-points) to 9 s (478 irreducible k-points) on 4 vCPUs (Intel Xeon), summing to 25 s.", "Together these used 25 vCPU-minutes."]}}